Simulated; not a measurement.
{"formula": "Y4Pd2Ga5", "space_group": "P2/m", "property": "plasma frequency and Fermi velocity", "method": {"name": "r²SCAN", "program": "The DFT code and BoltzTraP2 26.3.1", "known_error": "In our tests on 28 metals, its plasma frequencies missed the measured ones by 13% in the median and were mostly too high, most of all in the magnets Fe and FeSn, at 1.7 and 2.6 times the measured."}, "notes": ["BoltzTraP2 interpolated the bands from 1794 irreducible k-points. The sums over the Fermi surface are at 300 K, without spin–orbit coupling. The plasma frequency is Drude's, unscreened. All electrons are taken to have one mean free path λ, which isn't calculated. Correlations that make electrons heavier are left out."], "values": {"plasma_frequency_eV": 3.97, "rms_fermi_velocity_1e5_m_per_s": 4.98, "resistivity_times_mean_free_path_1e-16_ohm_m2": 16.7, "lowest_plasma_frequency_eV": 2.99, "highest_plasma_frequency_eV": 5.09, "resistivity_times_mean_free_path_along_best_axis_1e-16_ohm_m2": 10.8, "resistivity_times_mean_free_path_along_worst_axis_1e-16_ohm_m2": 25.5}, "structure": {"cell": {"a": 7.098, "b": 3.584, "c": 9.186, "beta": 94.41}, "sites": [["Y", "2m", 0.2452, 0, 0.5615], ["Y", "2m", 0.3216, 0, 0.1234], ["Pd", "2n", 0.4293, 0.5, 0.3564], ["Ga", "1b", 0, 0.5, 0], ["Ga", "2n", 0.0529, 0.5, 0.2991], ["Ga", "2n", 0.3067, 0.5, 0.8407]], "relaxed_in": "r²SCAN", "starting_structure": "a guess, made by putting other elements into a known structure and scaling its cell"}, "ground_state": {"method": "r²SCAN", "program": "dft", "energy_above_hull_meV_per_atom": 157, "magnetic_order": "none"}, "notes_on_the_results": {"notes": ["The plasma frequency is 5.09 eV along b, 3.52 at 10° from c and 2.99 at 10° from the normal to the bc plane, with a root mean square of 3.97. On their own k-mesh, these sums have 0.52 states per eV and atom at the Fermi level.", "The resistivity times λ is 10.8 × 10⁻¹⁶ Ω m² along b, 20.9 at 12° from c and 25.5 at 12° from the normal to the bc plane, with a harmonic mean of 16.7."]}, "run_times": {"this_property": ["r²SCAN single point with band energies, 8 runs (11 atoms, 192 k-points): from 8 s (bands at 95 k-points) to 26 s (bands at 897 k-points) on 16 vCPUs, summing to 2.4 min.", "BoltzTraP2, band interpolation and Boltzmann transport, 4 runs (11 atoms, 9 bands): from 5 s (95 irreducible k-points) to 21 s (1,794 irreducible k-points) on 4 vCPUs (AMD EPYC), summing to 39 s.", "Together these used 41 vCPU-minutes."]}}